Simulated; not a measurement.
{"formula": "GdLuV2O8", "space_group": "I-4m2", "property": "magnetic ground state among collinear orders", "method": {"name": "r²SCAN", "program": "dft", "known_error": "On compounds whose moments are Gd's in our tests, it told rightly whether a magnet has a net moment or is an antiferromagnet in 74 of 88, and gave a net moment to 14 of the 68 antiferromagnets. Its competing phases and elements may have used any of our builds. Put on one zero, their energies agreed within 0.13 meV per atom in nine of ten, but about one magnetic run in fifty ended in another state."}, "notes": ["The moments are spins alone, and a site's is that within a sphere whose radius is about 0.4 of its atom's shortest bond.", "In a wide-gap oxide of Ti, V, Nb, Ta, Mo or W, the gap in r²SCAN is typically 0 to 15% below the measured edge of absorption, by our tests."], "caution": "Some of these results are doubtful; see the notes after them.", "values": {"magnetic_order": "ferromagnetic", "kind_of_order_is_decided_in_this_method": false, "net_moment_μB_per_formula_unit": 7.0, "magnetisation_T": 0.51, "site_moments_μB": {"Gd": 6.87}, "list_of_orders": [{"order": "parallel spins", "energy_meV_per_magnetic_atom": 0}, {"order": "spins opposed in half of the Gd–Gd pairs at 5.93 Å, all at 6.28 Å and half at 7.12 Å", "energy_meV_per_magnetic_atom": 0.0}, {"order": "spins opposed in half of the Gd–Gd pairs at 5.93 Å, all at 6.28 Å and all at 7.12 Å", "energy_meV_per_magnetic_atom": 0.0}, {"order": "spins opposed in half of the Gd–Gd pairs at 5.93 Å, none at 6.28 Å and all at 7.12 Å", "energy_meV_per_magnetic_atom": 0.0}, {"order": "spins opposed in all of the Gd–Gd pairs at 5.93 Å, none at 6.28 Å and none at 7.12 Å", "energy_meV_per_magnetic_atom": 0.1}]}, "structure": {"cell": {"a": 7.116, "c": 6.276}, "sites": [["Gd", "2a", 0, 0, 0], ["Lu", "2c", 0, 0.5, 0.25], ["V", "2b", 0, 0, 0.5], ["V", "2d", 0, 0.5, 0.75], ["O", "8i", 0.1873, 0, 0.6705], ["O", "8i", 0.3182, 0, 0.0732]], "relaxed_in": "r²SCAN", "starting_structure": "a guess, made by putting other elements into another crystal's structure, and relaxing or resizing it with learned potentials"}, "ground_state": {"method": "r²SCAN", "program": "dft", "energy_above_hull_meV_per_atom": 6}, "notes_on_the_results": {"notes": ["By their coarse meshes of k-points, the list's energies can be several meV off.", "The lowest orders that were compared lie within 1 meV per magnetic atom of each other, so in this method the crystal would order only below about 10 K, if at all, unless other pairs of spins couple more strongly.", "The magnetic order is undecided, since the lowest states are too close to rank with confidence. One of them has opposed spins and no net moment, and the values are for another.", "This is the lowest state found from five collinear starts. The list's distances and energies, per Gd, are from rougher runs with fewer k-points, on the structure relaxed from parallel spins. With the full k-points, and relaxed only where that promised a gain, the best other state lies within 0.1 meV per Gd of it."]}}